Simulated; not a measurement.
{"formula": "Ba4Au", "space_group": "Cm", "property": "magnetic ground state among collinear orders", "method": {"name": "r²SCAN", "program": "dft", "known_error": "On metals with no moment on V to Ni or in an f shell in our tests, it told rightly whether a magnet has a net moment or is an antiferromagnet in 4 of 7, gave moments to 7 of 18 that have no magnetic order, and made weak magnets' moments several times too large. Its competing phases and elements may have used any of our builds. Put on one zero, their energies agreed within 0.13 meV per atom in nine of ten, but about one magnetic run in fifty ended in another state."}, "notes": ["The moments are spins alone, and a site's is that within a sphere whose radius is about 0.4 of its atom's shortest bond.", "A label such as Ba1 counts that element's sites, in the structure's order.", "The values with spin–orbit coupling rest on a further run, with no atom moved and the spins started along c. All the others leave it out.", "The polarisation is averaged over about 0.1 eV.", "The crystal's structure is within 0.1 Å of space group C2/m."], "caution": "Some of these results are doubtful; see the notes after them.", "values": {"magnetic_order": "ferromagnetic", "kind_of_order_is_decided_in_this_method": false, "net_moment_μB_per_formula_unit": 0.42, "magnetisation_T": 0.019, "site_moments_μB": {"Ba1": 0.07, "Ba3": 0.04}, "spin_polarisation_at_fermi_level_percent": 32, "with_spin_orbit": {"net_spin_moment_μB_per_formula_unit": 0.15}, "without_it_on_the_same_k_points": {"net_spin_moment_μB_per_formula_unit": 0.16}, "list_of_orders_from_another_structure_or_filling": [{"order": "parallel spins with another filling of the orbitals", "energy_meV_per_magnetic_atom": -16.6}, {"order": "parallel spins", "energy_meV_per_magnetic_atom": 0}]}, "structure": {"cell": {"a": 15.465, "b": 4.174, "c": 10.097, "beta": 129.02}, "sites": [["Ba", "2a", 0, 0, 0], ["Ba", "2a", 0.085, 0, 0.6354], ["Ba", "2a", 0.2628, 0, 0.4849], ["Ba", "2a", 0.8218, 0, 0.1477], ["Au", "2a", 0.5426, 0, 0.3187]], "relaxed_in": "r²SCAN", "starting_structure": "a guess, made by putting other elements into a known structure and scaling its cell"}, "ground_state": {"method": "r²SCAN", "program": "dft", "energy_above_hull_meV_per_atom": 25}, "notes_on_the_results": {"notes": ["By their coarse meshes of k-points, the list's energies can be several meV off.", "The runs in the list of orders had another structure, spin state or filling of the orbitals than the ground state, so their energies don't measure the coupling of its spins.", "The crystal's relaxation began in space group I4/m with 5 atoms in the primitive cell, and didn't keep that symmetry.", "Another structure of this formula, one from our own calculations in space group I4/mmm, lies 19 meV per atom below the crystal.", "The magnetic order is undecided, since a rougher run with opposed spins, which are slight within the atomic spheres, ended near or below parallel spins and wasn't followed up. The values are for the lowest of the other states. DFT often gives a metal weak moments that the real one lacks, so this one's may not be real.", "This is the lowest state, but for one that is told of below, found from seven collinear starts. The list's distances and energies, per magnetic atom, are from rougher runs with fewer k-points, on the structure to which parallel spins first relaxed. The lowest of them is this state. One rougher run, whose opposed spins are slight within the atomic spheres, ended 23 meV per magnetic atom below parallel spins, and isn't counted among the other states. The atoms that count as magnetic here are 1/4 of the Ba.", "Parallel spins gain 84 meV per magnetic atom by a distortion that changes the crystal's symmetry, to which an opposed start led. No other order was obtained there, so none is compared with it.", "Its states at the Fermi level have no value with spin–orbit coupling, since the ground state and the further runs with it and without it don't all have the same net moment, which may or may not be the coupling's doing."]}}